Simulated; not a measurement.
{"material": "amorphous Si₄₅Al₃₄Y₂₁ oxynitride with 12% N", "family": "silicate, aluminate and oxynitride glasses", "design": {"Al": 34, "Mg": 0, "Sr": 0, "La": 0, "Y": 21, "Sc": 0, "Ta": 0, "Ti": 0, "nitrogen": 12}, "nominal_atomic_percent": {"Si": 17.13, "Al": 12.94, "Y": 7.99, "O": 54.51, "N": 7.43}, "method": "One small cell of this glass, which a learned potential quenched from the melt. r²SCAN in the DFT code relaxed the atoms without spin, in a cell whose volume the potential had set, and HSE06 was run on the result. A gap lies between a cell's highest filled and lowest empty levels at Γ, so tail and defect states count. The formation energy is from the elements' crystals and O₂ and N₂ molecules, with no correction. The quench is many orders of magnitude faster than any real melt's, and the glass has no hydrogen or pores, so a deposited film may be denser or lighter. This composition may crystallise, unmix or lose nitrogen when it is really melted.", "check_against_measurements": "None of these values has been checked against measurements.", "atoms_in_the_cell": {"Al": 11, "N": 6, "O": 44, "Si": 13, "Y": 7}, "shows_crystalline_order": false, "formation_energy_ev_per_atom": -2.956, "r2scan_gap_ev": 3.763, "hse06_gap_ev": 4.626, "relaxation": {"converged": true, "steps": 7, "energy_change_ev": -0.1, "largest_force_left_ev_per_angstrom": 0.024}, "structure_from_the_learned_potential": {"cubic_cell_side_angstrom": 10.146, "positions_angstrom": {"Al": [[5.013, 8.756, 0.62], [2.16, 1.214, 6.007], [9.114, 6.501, 7.602], [1.668, 5.199, 4.816], [8.777, 3.968, 5.495], [4.587, 6.284, 2.492], [1.026, 3.007, 3.374], [7.254, 9.243, 8.406], [3.429, 1.189, 1.269], [4.566, 4.609, 5.512], [9.735, 0.915, 5.232]], "N": [[8.54, 0.429, 8.476], [8.228, 5.057, 6.866], [0.976, 9.23, 9.341], [0.566, 0.08, 6.667], [5.703, 3.824, 6.739], [3.598, 0.336, 5.472]], "O": [[6.418, 5.364, 9.033], [6.52, 8.982, 9.953], [9.86, 5.93, 9.149], [1.368, 5.536, 1.127], [7.492, 7.336, 4.892], [4.767, 2.407, 1.844], [0.922, 6.344, 3.67], [9.766, 3.265, 2.274], [0.277, 4.142, 4.913], [4.544, 3.436, 4.123], [3.229, 2.059, 9.837], [5.128, 8.515, 4.966], [0.579, 1.723, 9.105], [9.073, 10.044, 3.926], [6.215, 0.904, 5.073], [3.013, 5.307, 5.832], [0.008, 7.382, 6.421], [8.029, 7.667, 8.333], [5.742, 6.441, 6.648], [7.835, 3.989, 3.933], [8.079, 8.469, 2.142], [1.704, 4.101, 9.156], [2.087, 10.116, 1.618], [2.223, 6.693, 9.168], [3.699, 8.736, 9.603], [3.07, 7.207, 2.56], [7.343, 3.723, 1.383], [1.079, 1.66, 4.589], [2.399, 8.354, 7.205], [8.661, 2.193, 5.794], [2.309, 4.313, 3.421], [2.354, 2.33, 7.301], [0.668, 7.989, 1.715], [5.188, 6.036, 4.173], [6.66, 2.288, 9.264], [1.345, 8.701, 4.654], [4.201, 4.75, 1.766], [4.509, 9.949, 1.821], [5.528, 7.184, 1.37], [2.472, 2.305, 2.374], [9.672, 0.179, 1.259], [8.659, 5.884, 2.183], [5.964, 9.833, 7.23], [7.491, 1.042, 2.047]], "Si": [[6.577, 5.141, 7.381], [5.158, 10.003, 5.77], [8.477, 4.309, 2.429], [0.055, 0.266, 8.353], [1.105, 8.591, 6.242], [1.554, 6.684, 2.222], [2.386, 8.272, 8.835], [1.202, 5.548, 9.642], [8.477, 9.986, 2.39], [0.854, 9.418, 0.892], [2.02, 2.547, 8.843], [3.638, 3.488, 2.725], [5.964, 7.111, 5.184]], "Y": [[6.356, 2.296, 3.431], [9.257, 7.571, 3.853], [8.472, 1.949, 0.206], [3.166, 9.323, 3.58], [5.385, 3.693, 10.13], [7.557, 6.99, 0.387], [6.892, 1.879, 7.145]]}}, "structure_relaxed_by_dft": {"cubic_cell_side_angstrom": 10.146, "positions_angstrom": {"Al": [[5.0, 8.754, 0.623], [2.164, 1.222, 6.013], [9.13, 6.489, 7.615], [1.669, 5.194, 4.813], [8.784, 3.96, 5.507], [4.604, 6.283, 2.512], [1.026, 3.015, 3.37], [7.24, 9.22, 8.39], [3.441, 1.193, 1.255], [4.53, 4.56, 5.544], [9.731, 0.921, 5.226]], "N": [[8.516, 0.42, 8.48], [8.238, 5.059, 6.865], [0.962, 9.211, 9.321], [0.562, 0.083, 6.67], [5.708, 3.824, 6.757], [3.618, 0.387, 5.431]], "O": [[6.462, 5.371, 9.035], [6.507, 8.943, 9.936], [9.839, 5.909, 9.182], [1.368, 5.556, 1.129], [7.489, 7.376, 4.916], [4.764, 2.417, 1.828], [0.92, 6.354, 3.675], [9.768, 3.283, 2.263], [0.274, 4.138, 4.902], [4.531, 3.41, 4.133], [3.217, 2.035, 9.81], [5.114, 8.515, 4.975], [0.56, 1.716, 9.079], [9.062, 10.044, 3.92], [6.23, 0.897, 5.078], [2.995, 5.289, 5.856], [0.037, 7.369, 6.45], [8.05, 7.662, 8.341], [5.768, 6.469, 6.677], [7.832, 3.966, 3.936], [8.089, 8.474, 2.129], [1.682, 4.088, 9.178], [2.098, 10.122, 1.584], [2.211, 6.678, 9.121], [3.681, 8.737, 9.608], [3.081, 7.205, 2.569], [7.353, 3.745, 1.371], [1.082, 1.656, 4.586], [2.413, 8.379, 7.194], [8.664, 2.189, 5.811], [2.311, 4.3, 3.427], [2.355, 2.353, 7.293], [0.693, 7.998, 1.721], [5.208, 6.036, 4.191], [6.671, 2.304, 9.28], [1.331, 8.708, 4.66], [4.208, 4.754, 1.783], [4.524, 9.96, 1.826], [5.528, 7.19, 1.378], [2.477, 2.305, 2.368], [9.685, 0.171, 1.253], [8.649, 5.888, 2.216], [5.949, 9.838, 7.231], [7.502, 1.043, 2.022]], "Si": [[6.589, 5.152, 7.375], [5.163, 10.0, 5.766], [8.469, 4.308, 2.442], [0.033, 0.256, 8.349], [1.104, 8.592, 6.247], [1.566, 6.692, 2.236], [2.386, 8.264, 8.817], [1.193, 5.551, 9.65], [8.49, 9.99, 2.379], [0.865, 9.413, 0.877], [2.004, 2.537, 8.837], [3.643, 3.483, 2.725], [5.965, 7.116, 5.203]], "Y": [[6.339, 2.282, 3.431], [9.22, 7.566, 3.823], [8.48, 1.966, 0.192], [3.142, 9.338, 3.589], [5.407, 3.723, 10.122], [7.55, 6.972, 0.348], [6.877, 1.878, 7.151]]}}, "run_times": ["a learned potential's quench at 7 K/ps in LAMMPS, 4 melts to a run, 4 runs (402 atoms): 2,727 to 4,651 s each on 4 vCPUs (AMD EPYC, Intel Xeon).", "a learned potential's quench of 6 small cells in LAMMPS (79 atoms): 190 s on 4 vCPUs (AMD EPYC).", "r²SCAN relaxation, 6 runs (79 to 84 atoms): 26 to 62 s each on 16 vCPUs (Intel Xeon).", "r²SCAN single point, 6 runs (79 to 84 atoms): 8 to 13 s each on 16 vCPUs (Intel Xeon).", "HSE06 single point, 6 runs (79 to 84 atoms): 17 to 40 s each on 16 vCPUs (AMD EPYC, Intel Xeon)."]}